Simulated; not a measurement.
{"formula": "La4Ni3Ge8", "space_group": "Pmm2", "property": "plasma frequency and Fermi velocity", "method": {"name": "r²SCAN", "program": "The DFT code and BoltzTraP2 26.3.1", "known_error": "In our tests on 28 metals, its plasma frequencies missed the measured ones by 13% in the median and were mostly too high, most of all in the magnets Fe and FeSn, at 1.7 and 2.6 times the measured."}, "notes": ["BoltzTraP2 interpolated the bands from 2160 irreducible k-points. The sums over the Fermi surface are at 300 K, without spin–orbit coupling. The plasma frequency is Drude's, unscreened. All electrons are taken to have one mean free path λ, which isn't calculated. Correlations that make electrons heavier are left out."], "structure": {"cell": {"a": 4.197, "b": 4.304, "c": 17.017}, "sites": [["La", "1a", 0, 0, 0], ["La", "1b", 0, 0.5, 0.4961], ["La", "1c", 0.5, 0, 0.779], ["La", "1d", 0.5, 0.5, 0.2842], ["Ni", "1a", 0, 0, 0.2031], ["Ni", "1b", 0, 0.5, 0.7033], ["Ni", "1c", 0.5, 0, 0.57], ["Ge", "1a", 0, 0, 0.3434], ["Ge", "1a", 0, 0, 0.6374], ["Ge", "1b", 0, 0.5, 0.1356], ["Ge", "1b", 0, 0.5, 0.8428], ["Ge", "1c", 0.5, 0, 0.1372], ["Ge", "1c", 0.5, 0, 0.4309], ["Ge", "1d", 0.5, 0.5, 0.6371], ["Ge", "1d", 0.5, 0.5, 0.9303]], "relaxed_in": "r²SCAN", "starting_structure": "a guess, made by putting other elements into another crystal's structure, and relaxing or resizing it with learned potentials"}, "values": {"plasma_frequency_eV": 3.66, "rms_fermi_velocity_1e5_m_per_s": 5.06, "resistivity_times_mean_free_path_1e-16_ohm_m2": 19.7, "lowest_plasma_frequency_eV": 1.71, "highest_plasma_frequency_eV": 4.52, "resistivity_times_mean_free_path_along_best_axis_1e-16_ohm_m2": 13.0, "resistivity_times_mean_free_path_along_worst_axis_1e-16_ohm_m2": 76.3}, "ground_state": {"method": "r²SCAN", "program": "dft", "energy_above_hull_meV_per_atom": 17, "magnetic_order": "none"}, "notes_on_the_results": {"notes": ["The plasma frequency is 4.52 eV along a, 4.11 along b and 1.71 along c, with a root mean square of 3.66. On their own k-mesh, these sums have 0.41 states per eV and atom at the Fermi level.", "The resistivity times λ is 13.0 × 10⁻¹⁶ Ω m² along a, 16.1 along b and 76.3 along c, with a harmonic mean of 19.7."]}, "run_times": {"this_property": ["r²SCAN single point with band energies, 10 runs (15 atoms, 160 k-points): from 20 s (bands at 56 k-points) to 1.9 min (bands at 1,080 k-points) on 16 vCPUs (AMD EPYC), summing to 12 min.", "BoltzTraP2, band interpolation and Boltzmann transport, 5 runs (15 atoms, 7 bands): from 3 s (320 irreducible k-points) to 38 s (2,160 irreducible k-points) on 4 vCPUs (AMD EPYC), summing to 57 s.", "Together these used 3.4 vCPU-hours."]}}